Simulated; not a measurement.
{"series": "Paramagnetic pairs with Zr on a site of Y in bixbyite Y₂O₃, at the charge +1", "what_changes": "its partner (a small v is a vacancy)", "about": "These values are gathered from the members' own records, and the series may have further members that aren't given here. A pair of members is compared in the methods that have both. The methods disagree on it if two put it in opposite orders, each by more than any stated margin, and it's otherwise too close to tell if one is within that margin. Signs are counted likewise. A percentage is null where the mean size is within the margin. Agreement between methods doesn't show that they're right.", "quantities": [{"quantity": "the principal hyperfine coupling of ¹⁷O, for the shell and along the axis where it's largest in HSE06, in MHz", "methods_and_checks": ["These are calculated by DFT in VASP, in HSE06, a dielectric-dependent PBE0, r²SCAN and PBEsol, all at HSE06's static structure, with no spin–orbit coupling. Even in the hybrids, a small isotropic part can be off by tens of per cent or more for that reason, as each record's tests on radicals show. Each cell has one k-point. For the same spin density a coupling goes as 1/S. Against measured couplings, HSE06's median error in size was 7% for nuclei other than transition-metal guests' own, which passed our check, and 39% for those, which missed it: d³ and d⁵ ions were too small, and the d⁷ and d⁸ ions of Co, Ni and Cu too large."], "members": [{"member": "Ca_Y, S = 1/2", "note": "on site 1 of Y's 2 kinds (6 O at a mean 2.28 Å in the crystal) and site 2 of Y's 2 kinds (6 O at a mean 2.28 Å in the crystal); a small coupling of Zr is rough", "HSE06": -268.0, "DD-PBE0": -274.0, "r²SCAN": -260.0, "PBEsol": -154.0}, {"member": "F_O, S = 1/2", "note": "on site 2 of Y's 2 kinds (6 O at a mean 2.28 Å in the crystal); a small coupling of Zr is rough; the PAW file's error in its metal's a is large", "HSE06": -23.0, "DD-PBE0": -23.5, "r²SCAN": -27.6, "PBEsol": -20.9}, {"member": "Ge_Y, S = 1/2", "note": "on site 1 of Y's 2 kinds (6 O at a mean 2.28 Å in the crystal) and site 2 of Y's 2 kinds (6 O at a mean 2.28 Å in the crystal); a small coupling of Zr is rough; never the lowest charge", "HSE06": -123.0, "DD-PBE0": -124.0, "r²SCAN": -126.0, "PBEsol": -116.0}, {"member": "Hf_Y, S = 1/2", "note": "on site 1 of Y's 2 kinds (6 O at a mean 2.28 Å in the crystal) and site 2 of Y's 2 kinds (6 O at a mean 2.28 Å in the crystal); a small coupling of Zr is rough; the PAW file's error in its metal's a is large", "HSE06": -21.3, "DD-PBE0": -22.0, "r²SCAN": -25.6, "PBEsol": -18.0}, {"member": "Si_Y, S = 1/2", "note": "on site 1 of Y's 2 kinds (6 O at a mean 2.28 Å in the crystal) and site 2 of Y's 2 kinds (6 O at a mean 2.28 Å in the crystal); a small coupling of Zr is rough; the PAW file's error in its metal's a is large; never the lowest charge", "HSE06": -43.6, "DD-PBE0": -44.4, "r²SCAN": -46.9, "PBEsol": -42.8}], "agreement": {"margin": 1.0, "all methods": {"on_each_member's_sign": {"agree": 5, "disagree": 0}, "on_each_pair's_order": {"agree": 10, "disagree": 0}}, "DD-PBE0 against HSE06": {"on_each_member's_sign": {"agree": 5, "disagree": 0}, "on_each_pair's_order": {"agree": 10, "disagree": 0}, "mean_difference": -1.8, "mean_absolute_difference_as_percent_of_the_mean_size": 1.9, "mean_absolute_difference_in_changes_between_members_as_percent_of_their_mean_size": 1.9}, "r²SCAN against HSE06": {"on_each_member's_sign": {"agree": 5, "disagree": 0}, "on_each_pair's_order": {"agree": 10, "disagree": 0}, "mean_difference": -1.44, "mean_absolute_difference_as_percent_of_the_mean_size": 4.8, "mean_absolute_difference_in_changes_between_members_as_percent_of_their_mean_size": 4.5}, "PBEsol against HSE06": {"on_each_member's_sign": {"agree": 5, "disagree": 0}, "on_each_pair's_order": {"agree": 10, "disagree": 0}, "mean_difference": 25.4, "mean_absolute_difference_as_percent_of_the_mean_size": 26.6, "mean_absolute_difference_in_changes_between_members_as_percent_of_their_mean_size": 39.0}}}, {"quantity": "the principal hyperfine coupling of ⁸⁹Y, for the shell and along the axis where it's largest in HSE06, in MHz", "methods_and_checks": ["These are calculated by DFT in VASP, in HSE06, a dielectric-dependent PBE0, r²SCAN and PBEsol, all at HSE06's static structure, with no spin–orbit coupling. Even in the hybrids, a small isotropic part can be off by tens of per cent or more for that reason, as each record's tests on radicals show. Each cell has one k-point. For the same spin density a coupling goes as 1/S. Against measured couplings, HSE06's median error in size was 7% for nuclei other than transition-metal guests' own, which passed our check, and 39% for those, which missed it: d³ and d⁵ ions were too small, and the d⁷ and d⁸ ions of Co, Ni and Cu too large."], "members": [{"member": "Ca_Y, S = 1/2", "note": "on site 1 of Y's 2 kinds (6 O at a mean 2.28 Å in the crystal) and site 2 of Y's 2 kinds (6 O at a mean 2.28 Å in the crystal); a small coupling of Zr is rough", "HSE06": 10.8, "DD-PBE0": 10.4, "r²SCAN": 9.81, "PBEsol": 7.52}, {"member": "F_O, S = 1/2", "note": "on site 2 of Y's 2 kinds (6 O at a mean 2.28 Å in the crystal); a small coupling of Zr is rough; the PAW file's error in its metal's a is large", "HSE06": -7.98, "DD-PBE0": -7.92, "r²SCAN": -8.55, "PBEsol": -10.8}, {"member": "Ge_Y, S = 1/2", "note": "on site 1 of Y's 2 kinds (6 O at a mean 2.28 Å in the crystal) and site 2 of Y's 2 kinds (6 O at a mean 2.28 Å in the crystal); a small coupling of Zr is rough; never the lowest charge", "HSE06": -8.66, "DD-PBE0": -8.61, "r²SCAN": -9.41, "PBEsol": -10.4}, {"member": "Hf_Y, S = 1/2", "note": "on site 1 of Y's 2 kinds (6 O at a mean 2.28 Å in the crystal) and site 2 of Y's 2 kinds (6 O at a mean 2.28 Å in the crystal); a small coupling of Zr is rough; the PAW file's error in its metal's a is large", "HSE06": -25.2, "DD-PBE0": -25.5, "r²SCAN": -24.4, "PBEsol": -27.5}, {"member": "Si_Y, S = 1/2", "note": "on site 1 of Y's 2 kinds (6 O at a mean 2.28 Å in the crystal) and site 2 of Y's 2 kinds (6 O at a mean 2.28 Å in the crystal); a small coupling of Zr is rough; the PAW file's error in its metal's a is large; never the lowest charge", "HSE06": -39.4, "DD-PBE0": -39.5, "r²SCAN": -41.4, "PBEsol": -45.0}], "agreement": {"margin": 1.0, "all methods": {"on_each_member's_sign": {"agree": 5, "disagree": 0}, "on_each_pair's_order": {"agree": 9, "disagree": 0, "too_close_to_tell": 1}}, "DD-PBE0 against HSE06": {"on_each_member's_sign": {"agree": 5, "disagree": 0}, "on_each_pair's_order": {"agree": 9, "disagree": 0, "too_close_to_tell": 1}, "mean_difference": -0.138, "mean_absolute_difference_as_percent_of_the_mean_size": 1.0, "mean_absolute_difference_in_changes_between_members_as_percent_of_their_mean_size": 1.1}, "r²SCAN against HSE06": {"on_each_member's_sign": {"agree": 5, "disagree": 0}, "on_each_pair's_order": {"agree": 9, "disagree": 0, "too_close_to_tell": 1}, "mean_difference": -0.702, "mean_absolute_difference_as_percent_of_the_mean_size": 5.6, "mean_absolute_difference_in_changes_between_members_as_percent_of_their_mean_size": 5.1}, "PBEsol against HSE06": {"on_each_member's_sign": {"agree": 5, "disagree": 0}, "on_each_pair's_order": {"agree": 9, "disagree": 0, "too_close_to_tell": 1}, "mean_difference": -3.15, "mean_absolute_difference_as_percent_of_the_mean_size": 17.1, "mean_absolute_difference_in_changes_between_members_as_percent_of_their_mean_size": 7.4}}}]}